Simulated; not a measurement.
{"property": "nucleation of a metal on a surface: a small cluster, flat against heaped", "metal": "Au", "atoms": 6, "substrate": "bare TiN(100)", "series": ["Au clusters on bare TiN(100), by the number of atoms", "Clusters of 6 atoms on bare TiN(100), by the metal", "Clusters of 6 Au atoms, by the substrate"], "slab": "The slab was cut from the bulk crystal, with 4 atomic layers. The lowest 2 are held at the bulk's places. Its cell has 104 atoms. ", "method": "Plane-wave PAW DFT, with a dipole correction, a 3×3 k-mesh and 0.15 eV of Gaussian smearing, from which the energies are extrapolated to none. r²SCAN+rVV10 (cutoff 510 eV) chose the structures. RPBE (510 eV) and PBEsol (510 eV) relaxed those again wherever they give a value, with no wider search. All are on r²SCAN+rVV10's lattice. In the DFT code each final energy had a search for lower electronic states with collinear spins, which doesn't try every magnetic order. There is no spin–orbit, zero-point or thermal term, and no vibrations were calculated. The free atom is in each method's lowest state, which needn't be the real atom's.", "search": "The learned potentials PET-MAD-S v1.6.0 and PET-OMat-S v1.0.0 (with D3) and a third one relaxed 490 random, grown and altered starts, and any that split or came within 4.3 Å of its periodic image was dropped. r²SCAN+rVV10 at 450 eV on a 2×2 k-mesh shifted off Γ began to relax 21 of their low structures, and went on with 8, of which 4 had the full settings. A potential also chose some of the relaxations' steps, but every structure here ends on DFT's own forces (at most 0.06 eV/Å, or 0.08 in the other relaxed methods).", "definitions": "A cluster is heaped if an atom sits on top of others, or stands over 1.2 Å above one and clearly further from the slab, so an upright one counts. Any other is called flat, and can be tilted, puckered or even three-dimensional. Either may be a saddle. One under which a bond of the slab has parted counts apart, as reacted. Reactions, alloying and defects weren't searched for. But for their difference, the energies are of the lower of flat and heaped, and a positive binding is a gain.", "known_errors": "This method missed our own marks against measurements. In r²SCAN+rVV10, dimers' binding on metals had a median error of 47% (0.09 eV; always guessing the measured median gives 34%), too strong in 6 of 14, with the right sign in 10 of 11 changes over 0.1 eV. Lone atoms' binding, nearly all on metals, had a median error of 26% (0.53 eV; always guessing the measured median gives 15%), too strong in 21 of 26, with the right sign in 48 of 62 changes over 0.1 eV. Whether the flat cluster of six is the lower gave the observed wetting in 50 of 59 pairs, and wrongly said 'wets' in 9 and 'does not wet' in 0, while guessing that metals alone are wetted gets 50. No nitride, silica or passivated face was among these. A search of twice the effort from another seed, on 25 random pairs of this sort, ended over 0.1 eV lower for 8 of 129 structures and as much higher for 1 (by at most 1.2 eV, or 11% of that one's binding against free atoms). It found 6 forms that the first hadn't, and missed 3. With a denser mesh (and a metal one layer thicker) or a wider sheet, the binding per atom of 12 clusters of four against free atoms moved by at most 0.09 eV (2%). Heaped less flat moved by at most 0.11 eV (10% of its mean size), but for one case whose new search missed the lowest heap, by 2.0 eV.", "doubts": ["Some of these results are doubtful; see the notes after them."], "energies_eV": {"heaped less flat, for the whole cluster (positive if flat is lower)": {"r²SCAN+rVV10": 0.74, "RPBE": 0.28, "PBEsol": 0.72}, "binding per atom, against lone adatoms": {"r²SCAN+rVV10": 0.26, "RPBE": -0.01, "PBEsol": 0.36}, "binding of the last atom, against a lone adatom": {"r²SCAN+rVV10": 0.2, "RPBE": -0.52, "PBEsol": 0.45}, "energy per atom over the bulk metal": {"r²SCAN+rVV10": 0.72, "RPBE": 0.4, "PBEsol": 0.79}, "binding per atom, against free atoms": {"r²SCAN+rVV10": 3.1, "RPBE": 2.06, "PBEsol": 2.94}, "binding against two clusters, of 4 and 2 atoms": {"r²SCAN+rVV10": 0.54, "RPBE": -0.18, "PBEsol": 0.74}, "binding against two clusters, of 3 and 3 atoms": {"r²SCAN+rVV10": 0.87, "RPBE": 0.08, "PBEsol": 1.02}}, "agreement_on_the_sign": {"heaped less flat, for the whole cluster (positive if flat is lower)": "all 3 methods agree", "binding per atom, against lone adatoms": "too close to tell, as a value is within 0.04 eV of zero"}, "structures_in_r²SCAN+rVV10": {"surface_cell_ang": [[10.77, 0.0], [0.0, 10.77]], "flat": {"shape": "planar", "raised_atoms": 0, "distances_between_neighbours_ang": [2.62, 2.62, 2.69, 2.69, 2.71, 2.71, 2.96, 2.96, 3.04], "each_atom's_nearest_in_the_slab_ang": ["Ti 2.74, N 2.87", "Ti 2.64", "Ti 2.71", "Ti 2.71", "Ti 2.74, N 2.87", "Ti 2.64"], "heights_over_the_clean_slab's_highest_atom_but_H_ang": [2.51, 2.61, 2.64, 2.64, 2.51, 2.61], "largest_move_of_a_slab_atom_but_H_ang": 0.12, "bader_charge_e": -1.75, "atoms'_Hirshfeld_moments_muB": [0.0, 0.0, 0.0, 0.0, 0.0, 0.0], "moment_of_the_cell_muB": 0.0, "work_function_eV": 4.42, "binding_within_the_cluster_lifted_off_and_frozen_eV": 11.14, "binding_of_that_frozen_cluster_to_the_slab_eV": 7.44, "distance_to_its_periodic_image_ang": 5.7, "atoms_from_its_middle_ang": ["Au 2.30 -0.42 -0.08", "Au 1.68 -3.06 0.02", "Au -0.47 -1.45 0.05", "Au 0.47 1.45 0.05", "Au -2.31 0.42 -0.07", "Au -1.68 3.06 0.02"], "nearest_slab_atoms_ang": ["Ti 1.66 -2.91 -2.61", "Ti -1.64 2.89 -2.61", "Ti -0.84 -1.25 -2.62", "Ti 0.86 1.23 -2.62", "Ti -3.32 0.40 -2.62", "Ti 3.33 -0.42 -2.62", "N 1.23 -0.84 -2.70", "N -1.22 0.83 -2.70", "N -2.07 4.98 -2.62", "N 0.44 3.32 -2.65", "N 2.08 -5.00 -2.62", "N -0.43 -3.34 -2.65", "N 2.92 1.67 -2.65", "N -2.91 -1.69 -2.65"]}, "heaped": {"shape": "three-dimensional", "raised_atoms": 1, "distances_between_neighbours_ang": [2.58, 2.64, 2.69, 2.7, 2.75, 2.79, 2.91, 2.95], "each_atom's_nearest_in_the_slab_ang": ["Ti 2.64", "Ti 2.73", "Ti 2.58", "Ti 2.63", "N 4.81", "Ti 2.71, N 2.80, Ti 2.81, N 2.99"], "heights_over_the_clean_slab's_highest_atom_but_H_ang": [2.59, 2.66, 2.58, 2.56, 4.64, 2.3], "largest_move_of_a_slab_atom_but_H_ang": 0.2, "bader_charge_e": -1.87, "atoms'_Hirshfeld_moments_muB": [0.0, 0.0, 0.0, 0.0, 0.0, 0.0], "moment_of_the_cell_muB": 0.0, "work_function_eV": 4.73, "binding_within_the_cluster_lifted_off_and_frozen_eV": 9.52, "binding_of_that_frozen_cluster_to_the_slab_eV": 8.32, "distance_to_its_periodic_image_ang": 6.2, "atoms_from_its_middle_ang": ["Au -3.38 -3.62 -0.30", "Au -0.19 0.51 -0.23", "Au 1.10 2.93 -0.31", "Au -1.83 -1.48 -0.33", "Au 1.55 1.11 1.75", "Au 2.74 0.54 -0.59"], "nearest_slab_atoms_ang": ["Ti 1.29 3.41 -2.84", "Ti -1.99 -1.54 -2.95", "Ti -3.64 -4.03 -2.89", "Ti 2.16 -0.74 -2.91", "Ti -0.36 0.92 -2.92", "N 1.68 1.36 -3.05", "Ti 3.78 1.73 -2.91", "N 4.27 -0.35 -3.00", "N -4.08 -1.96 -2.96", "N 0.10 -1.16 -2.97", "N -1.56 -3.64 -2.96", "N -0.79 3.00 -2.96", "N -2.43 0.52 -2.96"]}}, "lone_adatom": {"binding_against_the_free_atom_eV": {"r²SCAN+rVV10": 2.83, "RPBE": 2.07, "PBEsol": 2.58}, "in_r²SCAN+rVV10": {"each_atom's_nearest_in_the_slab_ang": ["Ti 2.52"], "heights_over_the_clean_slab's_highest_atom_but_H_ang": [2.55], "largest_move_of_a_slab_atom_but_H_ang": 0.19, "bader_charge_e": -0.62, "atoms'_Hirshfeld_moments_muB": [0.0], "moment_of_the_cell_muB": 0.0, "work_function_eV": 3.58}}, "free_atom's_unpaired_electrons": {"r²SCAN+rVV10": 1.0, "RPBE": 1.0, "PBEsol": 1.0}, "bulk_metal_cohesive_energy_eV": {"r²SCAN+rVV10": 3.82, "RPBE": 2.46, "PBEsol": 3.73}, "clean_slab_in_r²SCAN+rVV10": {"work_function_eV": 2.77}, "other_runs": "Those of the lone adatom, the clean slab and the other references are in this pair's record of two atoms, and each smaller cluster's in its own.", "notes_on_the_results": {"doubts": ["With 4, 5 and 6 Au a learned potential gave a lower structure that came too near its periodic image, such as an endless chain, so a larger cell may hold a lower and longer shape.", "The program questioned the state or energy of the lone adatom in r²SCAN+rVV10 (unconfirmed_nonmagnetic_state)."]}, "run_times": ["relaxations with a learned potential, and not DFT, 5 runs (110 atoms): 1 to 36 s each on one shared H100.", "search for a cluster's structures on the learned potential PET-MAD-S v1.6.0 (110 atoms): 459 s on 8 vCPUs (AMD EPYC).", "search for a cluster's structures on the learned potential PET-OMat-S v1.0.0 (110 atoms): 493 s on 8 vCPUs (AMD EPYC).", "r²SCAN+rVV10 points of a first look at a cluster, in the DFT code, 7 runs (110 atoms): 89 to 146 s each on 8 vCPUs (AMD EPYC).", "r²SCAN+rVV10 points of a first look at a cluster (first steps chosen on PET-MAD-S v1.6.0, corrected to them), in the DFT code, 8 runs (110 atoms): 120 to 171 s each on 8 vCPUs (AMD EPYC).", "r²SCAN+rVV10 points of a first look at a cluster (first steps chosen on PET-OMat-S v1.0.0, corrected to them), in the DFT code, 6 runs (110 atoms): 109 to 153 s each on 8 vCPUs (AMD EPYC).", "r²SCAN+rVV10 points that relax a cluster (first steps chosen on PET-OMat-S v1.0.0, corrected to them), in the DFT code (110 atoms): 99 s on 8 vCPUs (AMD EPYC).", "r²SCAN+rVV10 points that relax a cluster (first steps chosen on PET-MAD-S v1.6.0, corrected to them), in the DFT code (110 atoms): 190 s on 8 vCPUs (AMD EPYC).", "r²SCAN+rVV10 points that relax a cluster, with the search for lower states (first steps chosen on PET-OMat-S v1.0.0, corrected to them), in the DFT code (110 atoms): 535 s on 32 vCPUs (Intel Xeon).", "r²SCAN+rVV10 points that relax a cluster, with the search for lower states (first steps chosen on PET-MAD-S v1.6.0, corrected to them), in the DFT code, 2 runs (110 atoms): 731 to 794 s each on 32 vCPUs (AMD EPYC, Intel Xeon).", "r²SCAN+rVV10 points that relax a cluster, with the search for lower states, in the DFT code (110 atoms): 564 s on 32 vCPUs (AMD EPYC).", "RPBE points that relax a cluster, with the search for lower states (first steps chosen on PET-MAD-S v1.6.0, corrected to them), in the DFT code, 2 runs (110 atoms): 354 to 419 s each on 32 vCPUs (AMD EPYC).", "PBEsol points that relax a cluster, with the search for lower states (first steps chosen on PET-MAD-S v1.6.0, corrected to them), in the DFT code, 2 runs (110 atoms): 274 to 346 s each on 32 vCPUs (AMD EPYC).", "r²SCAN+rVV10 single points of a cluster lifted off its slab, with the search for lower states, in the DFT code, 2 runs (6 atoms): 108 to 202 s each on 8 vCPUs (AMD EPYC)."]}